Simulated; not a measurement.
{"subject": "Segregation of O to the Σ7 (0001) twist boundary of Ru (hcp)", "series": ["Guests at the Σ7 (0001) twist boundary of Ru (hcp), in which the guest changes", "O at the grain boundaries of Ru (hcp), in which the boundary changes", "O at the Σ7 (0001) twist boundary of hcp metals, in which the host changes"], "method": "Plane-wave PAW r²SCAN, at a cutoff of 540 eV, with no spin–orbit coupling, zero-point energy or entropy. The periodic cell has 252 sites and one guest for every 1.33 nm² of the boundary, 12.4 Å from its images. Its size is fixed, and its second boundary, whose atoms are held, is 12.9 Å away. The learned potential PET-MAD proposed forms at the boundary from 121 starts. r²SCAN relaxed 20 of those forms, mostly the likeliest to be lowest. The perfect crystal, in a cell of 96 sites, was searched likewise. The starts had the guest both on sites and in holes, and an atom that it replaces goes to the perfect crystal. A guest beside a vacancy wasn't tried, and a large one may lie lower there. Relaxations ran to 0.015 eV/Å, looser than the program's default, on 4 k-points with a Gaussian smearing of 0.25 eV. Each energy is a single point on 20 k-points, at a smearing of 0.15 eV, with a search for lower electronic states, extrapolated to no smearing. In those the program solves a few k-points and interpolates to the rest, which isn't its default, and the search's trials take a coarser mesh. The other cells' meshes are about as dense. The other methods are such single points on r²SCAN's lowest structures, scaled to their own volume of Ru: PBEsol (510 eV, lengths × 0.9954) and RPBE (510 eV, lengths × 1.0116). Neighbours are an element's atoms up to 1.25 times as far as its nearest. A segregation energy is a form's energy less that of the guest's lowest form in the perfect crystal, so a negative one means that the boundary binds it. Whether the guest would dissolve or precipitate isn't tested.", "known_errors": "In our tests on 14 cases in metals, twice the area moved the lowest segregation energy by 0.04 eV on average (6% of the mean size, and at most 0.20 eV), and the change in the work of separation by 0.05 eV on average (5% of the mean size, and at most 0.39 eV). Harder searches on other potentials found a form over 0.05 eV lower, in the bulk or at the boundary, in none of 40 random cases, and on the faces in 1 of 40.", "lab_check": "This sort missed its lab check, of segregation energies in metals. Differences between guests' enthalpies in one metal were off by 0.43 eV, or 139% of their measured size. The median of three of our higher-energy boundaries stood for a polycrystal. Ours is the lowest site's energy at 0 K, while a measurement is made hot, and averages over many sites.", "clean_boundary": {"method": "r²SCAN", "crystal": "hcp", "sigma": 7, "disorientation_deg": 21.79, "energy_J_m2": 1.159, "excess_volume_A": 0.14, "work_of_separation_J_m2": 4.52, "roomiest_hole_radius_A": 1.98, "roomiest_hole_radius_in_the_bulk_A": 1.89, "repeat_in_coincidence_cells": 1, "found_by": "A search of 5,149 trials on interatomic potentials, ranked by the learned PET-MAD, varied the grains' slide, the boundary's number of atoms and its repeat, at the crystal's composition. r²SCAN relaxed the lowest candidates, and this is the lowest of those that ended soundly, or the simplest that ties with it. Another form lies within 3% of its energy."}, "in_the_perfect_crystal": [{"form": "interstitial", "r²SCAN": {"nearest_site_of_the_clean_cell_A": 1.49, "guest_to_neighbours_A": {"Ru": [1.87, 1.9, 1.91, 1.91]}, "guest_Voronoi_volume_A3": 9.8, "largest_move_of_the_host_A": 0.38, "guest_Bader_charge_e": -0.98}}, {"form": "in place of Ru", "r²SCAN": {"site_without_the_guest": {"neighbours": "12 Ru at a mean 2.67 Å", "Voronoi_volume_A3": 13.5}, "guest_off_that_site_A": 1.0, "guest_to_neighbours_A": {"Ru": [1.97, 1.97, 1.97]}, "guest_Voronoi_volume_A3": 13.0, "largest_move_of_the_host_A": 0.05, "guest_Bader_charge_e": -0.89, "above_the_lowest_eV": 0.29}}], "at_the_boundary": [{"form": "interstitial, 0.3 Å from the plane", "such_places_per_nm2": 13.54, "r²SCAN": {"nearest_site_of_the_clean_cell_A": 1.76, "guest_to_neighbours_A": {"Ru": [1.94, 1.95, 1.96, 1.98, 2.38]}, "guest_Voronoi_volume_A3": 9.7, "largest_move_of_the_host_A": 0.21, "guest_Bader_charge_e": -1.0, "segregation_energy_eV": -1.23}}, {"form": "interstitial, on the plane", "such_places_per_nm2": 2.26, "r²SCAN": {"nearest_site_of_the_clean_cell_A": 1.93, "guest_to_neighbours_A": {"Ru": [2.07, 2.07, 2.07, 2.15, 2.16, 2.16]}, "guest_Voronoi_volume_A3": 9.8, "largest_move_of_the_host_A": 0.16, "guest_Bader_charge_e": -1.07, "segregation_energy_eV": -1.14}}, {"form": "interstitial, 0.3 Å from the plane", "such_places_per_nm2": 13.54, "r²SCAN": {"nearest_site_of_the_clean_cell_A": 1.71, "guest_to_neighbours_A": {"Ru": [1.97, 1.99, 1.99, 2.04, 2.18]}, "guest_Voronoi_volume_A3": 9.8, "largest_move_of_the_host_A": 0.28, "guest_Bader_charge_e": -1.02, "segregation_energy_eV": -0.96}}, {"form": "interstitial, 0.3 Å from the plane", "such_places_per_nm2": 13.54, "r²SCAN": {"nearest_site_of_the_clean_cell_A": 1.68, "guest_to_neighbours_A": {"Ru": [1.94, 1.95, 1.98, 2.01, 2.29]}, "guest_Voronoi_volume_A3": 9.4, "largest_move_of_the_host_A": 0.28, "guest_Bader_charge_e": -1.01, "segregation_energy_eV": -0.92}}, {"form": "interstitial, 0.5 Å from the plane", "such_places_per_nm2": 4.51, "r²SCAN": {"nearest_site_of_the_clean_cell_A": 1.55, "guest_to_neighbours_A": {"Ru": [1.91, 1.92, 1.92, 1.92]}, "guest_Voronoi_volume_A3": 10.3, "largest_move_of_the_host_A": 0.36, "guest_Bader_charge_e": -0.99, "segregation_energy_eV": -0.92}}, {"form": "interstitial, 0.5 Å from the plane", "such_places_per_nm2": 13.54, "r²SCAN": {"nearest_site_of_the_clean_cell_A": 1.64, "guest_to_neighbours_A": {"Ru": [1.91, 1.93, 1.94, 1.95]}, "guest_Voronoi_volume_A3": 10.2, "largest_move_of_the_host_A": 0.31, "guest_Bader_charge_e": -0.99, "segregation_energy_eV": -0.84}}, {"form": "interstitial, 1.6 Å from the plane", "such_places_per_nm2": 13.54, "r²SCAN": {"nearest_site_of_the_clean_cell_A": 1.52, "guest_to_neighbours_A": {"Ru": [1.94, 1.95, 1.95, 1.95]}, "guest_Voronoi_volume_A3": 10.7, "largest_move_of_the_host_A": 0.44, "guest_Bader_charge_e": -0.99, "segregation_energy_eV": -0.74}}, {"form": "interstitial, 1.6 Å from the plane", "such_places_per_nm2": 13.54, "r²SCAN": {"nearest_site_of_the_clean_cell_A": 1.54, "guest_to_neighbours_A": {"Ru": [1.94, 1.94, 1.95, 1.96]}, "guest_Voronoi_volume_A3": 10.7, "largest_move_of_the_host_A": 0.42, "guest_Bader_charge_e": -0.99, "segregation_energy_eV": -0.67}}, {"form": "in place of Ru, 0.8 Å from the plane (the roomiest site)", "such_places_per_nm2": 13.54, "r²SCAN": {"site_without_the_guest": {"neighbours": "10 Ru at a mean 2.65 Å", "Voronoi_volume_A3": 14.1}, "guest_off_that_site_A": 1.03, "guest_to_neighbours_A": {"Ru": [2.01, 2.02, 2.04]}, "guest_Voronoi_volume_A3": 13.6, "largest_move_of_the_host_A": 0.13, "guest_Bader_charge_e": -0.93, "segregation_energy_eV": -0.5}}, {"form": "interstitial, 1.7 Å from the plane", "such_places_per_nm2": 4.51, "r²SCAN": {"nearest_site_of_the_clean_cell_A": 1.62, "guest_to_neighbours_A": {"Ru": [1.9, 1.92, 1.92, 1.92]}, "guest_Voronoi_volume_A3": 10.0, "largest_move_of_the_host_A": 0.29, "guest_Bader_charge_e": -0.99, "segregation_energy_eV": -0.38}}, {"form": "interstitial, 2.5 Å from the plane", "such_places_per_nm2": 4.51, "r²SCAN": {"nearest_site_of_the_clean_cell_A": 1.39, "guest_to_neighbours_A": {"Ru": [1.89, 1.92, 1.92, 1.92]}, "guest_Voronoi_volume_A3": 9.9, "largest_move_of_the_host_A": 0.51, "guest_Bader_charge_e": -0.97, "segregation_energy_eV": -0.29}}, {"form": "interstitial, 2.4 Å from the plane", "such_places_per_nm2": 13.54, "r²SCAN": {"nearest_site_of_the_clean_cell_A": 1.26, "guest_to_neighbours_A": {"Ru": [1.91, 1.92, 1.92, 1.94]}, "guest_Voronoi_volume_A3": 10.1, "largest_move_of_the_host_A": 0.7, "guest_Bader_charge_e": -0.97, "segregation_energy_eV": -0.26}}, {"form": "interstitial, 1.7 Å from the plane", "such_places_per_nm2": 13.54, "r²SCAN": {"nearest_site_of_the_clean_cell_A": 1.3, "guest_to_neighbours_A": {"Ru": [1.92, 2.01, 2.02, 2.12, 2.19]}, "guest_Voronoi_volume_A3": 9.8, "largest_move_of_the_host_A": 0.64, "guest_Bader_charge_e": -1.01, "segregation_energy_eV": -0.21}}, {"form": "interstitial, 2.5 Å from the plane", "such_places_per_nm2": 13.54, "r²SCAN": {"nearest_site_of_the_clean_cell_A": 1.33, "guest_to_neighbours_A": {"Ru": [1.9, 1.92, 1.92, 1.93]}, "guest_Voronoi_volume_A3": 10.0, "largest_move_of_the_host_A": 0.6, "guest_Bader_charge_e": -0.97, "segregation_energy_eV": -0.19}}, {"form": "interstitial, 3.9 Å from the plane", "such_places_per_nm2": 13.54, "r²SCAN": {"nearest_site_of_the_clean_cell_A": 1.5, "guest_to_neighbours_A": {"Ru": [1.88, 1.91, 1.91, 1.91]}, "guest_Voronoi_volume_A3": 9.9, "largest_move_of_the_host_A": 0.38, "guest_Bader_charge_e": -0.98, "segregation_energy_eV": -0.07}}, {"form": "in place of Ru, 4.2 Å from the plane (the tightest site)", "such_places_per_nm2": 4.51, "r²SCAN": {"site_without_the_guest": {"neighbours": "12 Ru at a mean 2.66 Å", "Voronoi_volume_A3": 13.3}, "guest_off_that_site_A": 0.95, "guest_to_neighbours_A": {"Ru": [1.97, 1.97, 1.97]}, "guest_Voronoi_volume_A3": 12.8, "largest_move_of_the_host_A": 0.06, "guest_Bader_charge_e": -0.89, "segregation_energy_eV": -0.06}}, {"form": "interstitial, 1.8 Å from the plane", "such_places_per_nm2": 13.54, "r²SCAN": {"nearest_site_of_the_clean_cell_A": 1.53, "guest_to_neighbours_A": {"Ru": [1.91, 1.98, 1.99, 2.1, 2.15]}, "guest_Voronoi_volume_A3": 9.0, "largest_move_of_the_host_A": 0.4, "guest_Bader_charge_e": -1.03, "segregation_energy_eV": -0.02}}, {"form": "interstitial, 1.8 Å from the plane", "such_places_per_nm2": 13.54, "r²SCAN": {"nearest_site_of_the_clean_cell_A": 1.34, "guest_to_neighbours_A": {"Ru": [1.89, 2.01, 2.05, 2.11, 2.14]}, "guest_Voronoi_volume_A3": 9.6, "largest_move_of_the_host_A": 0.58, "guest_Bader_charge_e": -1.02, "segregation_energy_eV": 0.03}}], "lowest_form": {"segregation_energy_eV": {"r²SCAN": -1.23, "PBEsol": -1.31, "RPBE": -1.15}, "agreement": "The methods agree on the sign. In r²SCAN, PBEsol and RPBE the boundary binds the guest. They span 0.16 eV, or 12% of the largest."}, "cohesion": {"method": "The cell is parted at the weakest cut that was found for the clean boundary (others may be as weak) by 13 Å of vacuum, with a dipole correction, and relaxed. The change in the work of separation is the guest's energy on the faces less that in its lowest form at the boundary (Rice and Wang's measure), so a positive one strengthens it and a negative one embrittles it. This is ideal brittle parting, with no plasticity, and it matters only as far as the guest gathers there. r²SCAN relaxed 2 of the potential's forms on the faces.", "lab_check": "This sort passed its lab check, of the sign of a guest's effect on cohesion in metals. Most of those measurements are loose, and the size of the change is unchecked.", "with_the_guest_in_its_lowest_form_on_or_just_under_either_face": {"form": "added, 1.1 Å beyond the outermost plane of a face", "r²SCAN": {"guest_to_neighbours_A": {"Ru": [1.98, 1.98, 1.99]}, "largest_move_of_the_host_A": 0.13, "guest_Bader_charge_e": -0.92, "change_in_work_function_eV": 0.04, "segregation_energy_eV": -4.28}, "change_in_work_of_separation_eV_per_guest": {"r²SCAN": -3.05, "PBEsol": -3.12, "RPBE": -3.08}, "at_this_coverage": {"r²SCAN": {"J_m2": -0.37, "percent_of_the_clean_work": -8.1}}, "agreement": "The methods agree on the sign. In r²SCAN, PBEsol and RPBE it lowers the work of separation of the boundary. They span 0.07 eV, or 2% of the largest."}, "with_the_guest_left_where_that_cut_finds_it": "the same form"}, "structure": {"about": "The lowest form at the boundary, relaxed in r²SCAN, in Å, from the guest outwards. The boundary is normal to z.", "cell": [[12.392, 0.0, 0.0], [-6.196, 10.732, 0.0], [0.0, 0.0, 25.844]], "atoms": "O 0.00 0.00 0.00; Ru -0.33 1.67 0.93; Ru 1.62 -0.61 0.90; Ru -1.28 -1.17 0.93; Ru 0.02 1.09 -1.66; Ru 0.88 -1.57 -1.55; Ru -1.84 -1.06 -1.58; Ru 0.01 -0.04 2.98; Ru 2.69 0.52 -1.45; Ru 2.40 2.01 0.85; Ru -3.01 0.94 0.88; Ru 0.60 -3.14 0.79; Ru -2.65 1.60 -1.52; Ru -0.31 -0.53 -3.63; Ru 1.78 3.09 -1.47; Ru -0.89 3.57 -1.50; Ru -0.88 -3.58 -1.48; Ru 0.90 2.53 2.95; Ru -1.80 2.02 2.95; Ru 2.66 0.47 2.99; Ru -2.67 -0.56 2.97; Ru 1.77 -2.10 2.96; Ru -0.89 -2.62 2.97; Ru -2.09 3.52 0.83; Ru 0.60 4.07 0.77; Ru 4.11 -0.06 0.84; Ru -3.82 -1.56 0.84; Ru 1.50 1.56 -3.62; Ru 3.20 -2.67 0.87; Ru -2.08 -3.64 0.84; Ru 3.56 -1.96 -1.51; Ru -1.20 2.08 -3.63; Ru 2.35 -1.01 -3.60; Ru 1.78 -4.05 -1.48; Ru -2.97 0.02 -3.59; Ru -4.41 -0.49 -1.47; Ru 0.59 -3.06 -3.63; Ru -2.08 -2.57 -3.59; Ru -3.55 -3.06 -1.42; Ru 4.35 2.56 -1.51; Ru -0.30 1.51 5.08; Ru 1.48 -0.55 5.08; Ru -1.18 -1.06 5.09; Ru -0.89 4.55 2.95; Ru 0.58 4.10 -3.63; Ru 3.55 3.01 2.95; Ru 5.31 0.01 -1.48; Ru 4.40 -1.58 2.96; Ru -4.44 1.51 2.95; Ru 4.13 1.02 -3.59; Ru 0.88 -4.64 2.95; Ru 3.19 4.49 0.87; Ru -3.53 4.08 -1.41; Ru -3.55 -3.10 2.99; Ru -5.59 0.48 0.77; Ru -4.73 3.04 0.85; Ru 2.35 -5.14 0.83; Ru 0.00 1.02 -5.73; Ru -3.86 2.57 -3.59; Ru -5.33 2.05 -1.48; Ru 2.35 2.01 5.09; Ru -2.96 0.99 5.10; Ru 0.59 -3.11 5.08; Ru 0.88 -1.54 -5.72; Ru 3.23 -3.55 -3.58; Ru 3.23 3.60 -3.58; Ru -1.79 -1.02 -5.73; Ru 1.76 5.08 2.94; Ru 5.31 0.97 2.94; Ru -3.55 4.06 2.98; Ru -5.32 -1.05 2.94; Ru -2.08 4.61 -3.58; Ru -1.80 -5.15 2.94; Ru 3.55 -4.15 2.94; Ru -4.72 -2.03 -3.58; Ru 5.87 -2.03 0.88; Ru 2.66 0.51 -5.71; Ru -1.16 -5.10 -3.58; Ru 5.03 -1.52 -3.58; Ru 4.35 -4.59 -1.50; Ru 0.59 4.06 5.05; Ru -2.67 1.54 -5.74; Ru -2.07 3.55 5.07; Ru 4.13 -0.03 5.07; Ru -3.85 -1.57 5.07; Ru 3.24 -2.60 5.08; Ru -2.07 -3.61 5.07; Ru -5.61 0.52 -3.62; Ru 1.76 3.08 -5.71; Ru -0.89 -3.58 -5.71; Ru -0.89 3.59 -5.72; Ru 6.24 -2.60 -1.50; Ru 5.09 -4.66 0.87; Ru 3.54 -2.04 -5.72; Ru 0.00 -0.02 7.23; Ru 1.76 -4.09 -5.71; Ru -4.44 -0.51 -5.71; Ru -3.55 -3.07 -5.69; Ru 3.23 4.56 5.08; Ru -4.72 3.03 5.07; Ru -5.61 0.48 5.05; Ru 2.35 -5.15 5.07; Ru 4.41 2.56 -5.72; Ru -1.78 2.02 7.22; Ru 0.88 2.53 7.23; Ru -2.66 -0.55 7.22; Ru -6.19 3.55 2.94; Ru 1.77 -2.07 7.23; Ru 2.65 0.48 7.24; Ru -0.89 -2.59 7.23; Ru 6.20 -3.60 2.94; Ru -7.31 2.49 0.87; Ru 5.31 0.00 -5.70; Ru -6.15 4.56 -1.51; Ru -4.71 5.12 -3.58; Ru -3.55 4.09 -5.69; Ru -0.30 -0.52 -7.86; Ru 5.88 -4.10 -3.58; Ru -6.51 3.06 -3.58; Ru 5.89 -2.07 5.08; Ru -5.32 2.04 -5.71; Ru 1.47 1.53 -7.87; Ru -1.18 2.04 -7.86; Ru 2.35 -1.03 -7.87; Ru -6.53 5.12 0.87; Ru -2.96 0.00 -7.86; Ru 0.59 -3.07 -7.88; Ru 5.02 -4.63 5.08; Ru -2.07 -2.56 -7.87; Ru 4.41 -4.59 -5.72; Ru 3.54 3.03 7.22; Ru -0.89 4.57 7.23; Ru 4.41 -1.56 7.22; Ru -4.44 1.51 7.23; Ru 0.88 -4.63 7.23; Ru -3.55 -3.09 7.25; Ru 7.66 -4.10 0.84; Ru 6.19 -2.56 -5.72; Ru 7.05 -5.11 -1.48; Ru 0.58 4.09 -7.89; Ru 4.13 1.02 -7.87; Ru 1.76 5.08 7.23; Ru 5.31 0.99 7.23; Ru -3.55 4.06 7.24; Ru -5.32 -1.05 7.23; Ru 3.54 -4.12 7.22; Ru -1.78 -5.14 7.22; Ru -3.85 2.55 -7.87; Ru 3.24 -3.58 -7.86; Ru 3.24 3.58 -7.86; Ru -7.38 2.52 5.08; Ru -2.07 4.60 -7.87; Ru -4.72 -2.05 -7.87; Ru 5.02 -1.54 -7.86; Ru -1.18 -5.12 -7.85; Ru -0.31 1.53 9.35; Ru -1.17 -1.04 9.35; Ru 1.48 -0.54 9.35; Ru -6.20 4.60 -5.72; Ru -5.61 0.51 -7.88; Ru -6.50 5.08 5.08; Ru 0.58 -3.09 9.31; Ru 2.35 2.02 9.35; Ru -2.97 0.98 9.35; Ru 0.00 1.00 -9.99; Ru 7.67 -4.12 5.07; Ru 0.89 -1.55 -9.99; Ru -6.20 3.55 7.22; Ru 6.19 -3.60 7.21; Ru 0.58 4.07 9.31; Ru -1.80 -1.03 -9.99; Ru -2.07 3.57 9.35; Ru 4.12 -0.01 9.35; Ru 3.23 -2.59 9.35; Ru -2.07 -3.59 9.35; Ru -3.85 -1.56 9.35; Ru 2.65 0.50 -9.95; Ru 8.54 -4.59 -3.58; Ru -8.83 5.19 -1.50; Ru 7.07 -5.11 -5.71; Ru -2.65 1.54 -9.99; Ru -4.72 5.11 -7.87; Ru 1.75 3.05 -9.99; Ru 5.89 -4.10 -7.86; Ru -6.50 3.06 -7.85; Ru -0.89 -3.58 -9.99; Ru -0.89 3.58 -9.99; Ru 3.54 -2.04 -9.99; Ru -5.61 0.49 9.31; Ru 3.23 4.56 9.35; Ru -4.72 3.04 9.35; Ru 2.35 -5.14 9.35; Ru 1.75 -4.10 -9.99; Ru -4.44 -0.52 -9.99; Ru -3.55 -3.08 -9.95; Ru 4.40 2.55 -9.99; Ru 5.89 -2.05 9.35; Ru 5.31 0.00 -9.99; Ru -3.55 4.08 -9.95; Ru 0.04 0.04 11.42; Ru -5.31 2.03 -9.99; Ru 5.03 -4.62 9.35; Ru -8.85 5.12 -5.72; Ru -2.64 -0.59 11.42; Ru -1.85 2.04 11.42; Ru 0.86 2.54 11.45; Ru -0.88 -2.56 11.45; Ru 1.77 -2.08 11.45; Ru 2.65 0.50 11.51; Ru 4.40 -4.61 -9.99; Ru 6.20 -2.58 -9.99; Ru -0.32 -0.59 -12.06; Ru -7.36 2.53 9.35; Ru 1.46 1.50 -12.09; Ru -1.12 2.04 -12.06; Ru 4.35 -1.53 11.42; Ru 3.56 2.98 11.42; Ru 2.37 -1.04 -12.09; Ru -4.42 1.50 11.45; Ru -0.88 4.60 11.45; Ru 0.86 -4.61 11.45; Ru -3.00 0.04 -12.06; Ru -3.55 -3.08 11.51; Ru -6.51 5.11 9.35; Ru 8.55 -4.60 -7.87; Ru -2.08 -2.56 -12.09; Ru 0.58 -3.08 -12.15; Ru -6.19 4.57 -9.99; Ru -1.85 -5.11 11.42; Ru 1.77 5.08 11.45; Ru 5.31 1.02 11.45; Ru 3.56 -4.17 11.42; Ru -5.33 -1.04 11.45; Ru -3.55 4.07 11.51; Ru 7.67 -4.11 9.35; Ru 4.11 1.02 -12.09; Ru 0.58 4.07 -12.15; Ru -3.82 2.54 -12.09; Ru 3.19 -3.54 -12.06; Ru 3.19 3.61 -12.06; Ru -2.08 4.60 -12.09; Ru -1.12 -5.11 -12.06; Ru -4.73 -2.08 -12.09; Ru 5.08 -1.53 -12.06; Ru 7.08 -5.12 -9.99; Ru -5.61 0.50 -12.15; Ru -6.15 3.61 11.42; Ru 6.24 -3.54 11.42; Ru -4.73 5.08 -12.09; Ru -6.52 2.98 -12.06; Ru 5.87 -4.17 -12.06; Ru -8.85 5.12 -9.99; Ru 8.57 -4.61 -12.09"}, "run_times": ["relaxations with the learned potential PET-MAD, which propose the guest's sites, 3 runs (96 to 252 atoms): 138 to 1,216 s each on 16 vCPUs (AMD EPYC).", "r²SCAN relaxation, 4 runs (96 to 97 atoms): 108 to 309 s each on 8 vCPUs (AMD EPYC).", "r²SCAN single point, with a search for lower electronic states, in the DFT code (96 atoms): 428 s on 16 vCPUs (AMD EPYC).", "r²SCAN single point, with a search for lower electronic states, in the DFT code, 23 runs (96 to 253 atoms): 32 to 171 s each on one H200.", "PBEsol stresses of the perfect crystal, for its lattice, in the DFT code (2 atoms): 13 s on 16 vCPUs (AMD EPYC).", "PBEsol single point, with a search for lower electronic states, in the DFT code, 2 runs (96 to 97 atoms): 361 to 461 s each on 8 vCPUs (AMD EPYC).", "RPBE stresses of the perfect crystal, for its lattice, in the DFT code (2 atoms): 13 s on 16 vCPUs (AMD EPYC).", "RPBE single point, with a search for lower electronic states, in the DFT code, 2 runs (96 to 97 atoms): 391 to 618 s each on 8 vCPUs (AMD EPYC).", "r²SCAN relaxation, 31 runs (252 to 253 atoms): 19 to 39 s each on one H200.", "PBEsol single point, with a search for lower electronic states, in the DFT code, 4 runs (252 to 253 atoms): 60 to 79 s each on one H200.", "RPBE single point, with a search for lower electronic states, in the DFT code, 4 runs (252 to 253 atoms): 64 to 85 s each on one H200."]}